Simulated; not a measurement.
{"reaction": "AlH(CH3)2 + SiH2Cl2 → Al(SiHCl2)(CH3)2 + H2", "what": "Silylation in the gas: the SiHCl2 of SiH2Cl2 takes the place of H on Al, and that leaves with its H.", "about": "One reaction of two uncharged molecules in the gas. The first is a precursor for atomic layer or chemical vapour deposition, a fragment of one or the product of its earlier exchanges, and the other a co-reactant, etchant, by-product or radical that it may meet. Such reactions run where doses overlap, and are only analogues of those on a surface. The reaction was listed by rule, so the same pair may react faster in another way, and its molecules may never have been made. Each is taken as a monomer, though some, such as BH3 and many of Al's, dimerise. Formulas show which atoms are joined, and no multiple bonds.", "method": {"program": "PySCF 2.15.1, in Gaussian basis sets with density fitting. Elements beyond Kr have scalar-relativistic core potentials, and lighter ones no relativity.", "search": "The learned potential OrbMol-v2 searched each molecule's shapes, conformers and spins. It sought the path from random guesses with the bonds half made, and by drawing the free molecules together, and followed each saddle down on both sides. Isomers of one complex are taken to interconvert freely.", "structures": "The lowest few forms of each molecule and the lowest path's saddles were relaxed in ωB97X-D3(BJ), in def2-TZVP with def2-SVP on C and H. So were that path's intermediates, and the reactants' complex and the deepest one where the potential binds them by over 34 kJ/mol, in one whole spin. That functional also gave the harmonic vibrations (by finite differences), the dipoles, the Mayer bond orders and the Hirshfeld charges, whose free atoms are spherical, spin-restricted Hartree–Fock ones.", "energies": "Single points on those structures in def2-TZVPD, with no counterpoise correction. ωB97M-V is the main method, and each molecule has the spin that is lowest in it. Open shells are unrestricted, and so is a singlet saddle, pair's complex or molecule with a partly filled d shell, where ωB97X-D3(BJ) finds that lower. Those states were tested for stability only in that functional, from which the others start. The d⁰ molecules of Cr, Ru and Os were tested too, unless a doubt says otherwise, but are taken as open shells only where all four functionals prefer that by 8 kJ/mol or more, since exact exchange favours it. Other singlet molecules are restricted and untested. r²SCAN has no exact exchange, and usually puts barriers too low. Spin–orbit coupling is left out, but for the levels of free O, OH and halogen atoms, which are from separate first-order PBE0 runs in our DFT code.", "CCSD(T)": "On restricted Hartree–Fock orbitals with a frozen core, in def2-TZVPP, plus MP2's change on going to def2-QZVPP. It isn't extrapolated to a complete basis. Transition metals' outer s and p shells, and the d shells of Ga to Br and In to I, are correlated in these valence bases with no counterpoise correction, which overbinds their saddles and complexes (by up to 26 kJ/mol, or 39%, in a few tests in MP2).", "thermal_terms": "Ideal gases at 1 bar, of rigid rotors with unscaled harmonic vibrations, each in one conformer. The entropy of modes under about 100 cm⁻¹ is damped by Grimme's formula. All the methods share these terms.", "rates": "Transition-state theory from the free reactants over each saddle, with Eckart's tunnelling. That is in series with their meeting, as hard spheres 5 Å across, and with the products' parting, by detailed balance with such a meeting (or for a single product, with its falling apart at kT/h). They're forward rates, in the limit of high pressure, with any complex in a steady state. An error of 10 kJ/mol changes one eightfold at 300 °C. The shared entropies' error can be tenfold too, and isn't in the spread."}, "known_errors": ["Against measurements on small molecules, ωB97M-V missed three of our five marks. Its reaction enthalpies are off by 7 kJ/mol on average (8%) in 27 cases with no transition metal, which passed, and by 20 (24%) in 14 with one, which missed. Its 16 rates of abstraction are off threefold on average, which passed. Its 12 other rates are off twentyfold, and their changes between like cases by 106%, which missed. The worst are its only two of transition metals: Ti(NMe2)4 with NH3 is ten million times too slow, for no known reason, and Fe(CO)4 with H2, which changes spin, 20,000 times too fast. Its 20 activation energies are off by 7 kJ/mol (42%), which missed. In that order CCSD(T), which lacks that Ti case, is off by 6%, 16%, elevenfold, eightfold and 21%. Four more cases have no calculated rate. Nearly all the rates are of silanes and germanes, and none is of Mo, W, Ru, Rh or Ir, nor of an exchange between centres, a silylation, an addition to an oxo or a transfer of O.", "In 47 random cases with a rate, most of them small, a separate search from other random starts gave one over ten times higher in 1 (2%), by 300,000 times, and over ten times lower in 2.", "DFT refines only the potential's lowest saddle for a stage, unless that fails. "], "molecules": {"AlH(CH3)2": {"spin": "singlet", "reacting_bonds": ["Al–H 1.59 Å, order 0.94"], "charges_e": ["Al +0.55"], "dipole_D": 0.75, "symmetry_number": 2}, "SiH2Cl2": {"spin": "singlet", "reacting_bonds": ["H–Si 1.47 Å, order 0.94"], "dipole_D": 1.23, "symmetry_number": 2}, "Al(SiHCl2)(CH3)2": {"spin": "singlet", "reacting_bonds": ["Al–Si 2.44 Å, order 0.80"], "charges_e": ["Al +0.51"], "dipole_D": 3.07, "symmetry_number": 1}, "H2": {"spin": "singlet", "reacting_bonds": ["H–H 0.76 Å, order 1.00"], "dipole_D": 0.0, "symmetry_number": 2}}, "reaction_enthalpy_at_298_K_kJ_mol": {"ωB97M-V": 11.7, "PW6B95-D3(BJ)": 1.6, "PBE0-D3(BJ)": -3.6, "r²SCAN-D4": 0.7, "CCSD(T)": 7.7, "range": "15.3 kJ/mol, of values near zero", "signs": "differ"}, "of_which_zero_point_kJ_mol": -10.3, "reaction_entropy_at_298_K_J_mol_K": -22.7, "ωB97M-V_reaction_free_energy_at_1_bar_kJ_mol": {"100 °C": 21.0, "200 °C": 24.1, "300 °C": 27.1, "400 °C": 29.9}, "paths": [{"whole_spin": "singlet", "tries": 128, "path": "The lowest found. A lower one may exist.", "stages": [{"saddle_between": "the reactants' complex and the products' complex, by descents on the potential, whose saddle is like this one", "imaginary_mode_cm-1": "1188i", "enthalpy_over_the_free_reactants_at_298_K_kJ_mol": {"ωB97M-V": 104.9, "PW6B95-D3(BJ)": 89.5, "PBE0-D3(BJ)": 73.7, "r²SCAN-D4": 72.6, "CCSD(T)": 109.1, "range": "36.5 kJ/mol, 41% of their mean size", "signs": "agree"}, "of_which_zero_point_kJ_mol": 2.2, "entropy_at_298_K_J_mol_K": -165.9, "parting": ["Al–H 1.72 Å, order 0.54", "H–Si 1.85 Å, order 0.35"], "forming": ["Al–Si 2.63 Å, order 0.45", "H–H 1.10 Å, order 0.32"], "other_bonds_between_the_two": ["Al–H 1.69 Å, order 0.29"], "charge_on_the_first_reactants_atoms_e": 0.06, "structure_Å": "Al 0.00 0.00 0.00; C -0.21 1.61 1.07; H -0.76 2.39 0.51; H 0.77 2.02 1.36; H -0.78 1.41 1.99; C -1.19 -1.12 -1.05; H -0.62 -1.85 -1.65; H -1.80 -0.52 -1.74; H -1.89 -1.69 -0.41; H 1.36 -0.90 0.54; Cl 2.37 -0.60 -3.18; Si 1.71 0.80 -1.83; H 0.81 1.71 -2.59; H 1.62 -0.31 -0.35; Cl 3.29 1.95 -1.21"}], "lowest_complexes_found": [{"what": "the reactants' complex", "enthalpy_over_the_free_reactants_at_298_K_kJ_mol": {"ωB97M-V": -30.5, "PW6B95-D3(BJ)": -34.3, "PBE0-D3(BJ)": -36.2, "r²SCAN-D4": -33.1, "range": "5.7 kJ/mol, 17% of their mean size", "signs": "agree"}, "entropy_at_298_K_J_mol_K": -152.2, "parting": ["Al–H 1.62 Å, order 0.77", "H–Si 1.46 Å, order 0.95"], "forming": ["Al–Si 3.19 Å, order 0.10", "H–H 2.34 Å, order 0.00"], "other_bonds_between_the_two": ["Al–Cl 2.50 Å, order 0.34", "H–Si 2.32 Å, order 0.16"], "charge_on_the_first_reactants_atoms_e": -0.13}]}], "rates": {"°C": [100, 200, 300, 400], "log10_rate_constant_cm3_per_molecule_and_s": {"ωB97M-V": [-29.4, -26.3, -24.3, -22.8], "PW6B95-D3(BJ)": [-27.2, -24.6, -22.9, -21.6], "PBE0-D3(BJ)": [-25.0, -22.9, -21.4, -20.4], "r²SCAN-D4": [-24.9, -22.8, -21.3, -20.3], "CCSD(T)": [-30.0, -26.8, -24.6, -23.1], "range": [5.1, 4.0, 3.3, 2.8]}, "ωB97M-V_log10_chance_per_collision": [-19.9, -16.9, -14.9, -13.5], "ωB97M-V_limited_at_300_°C_by": "a saddle", "ωB97M-V_tunnelling_factor_at_the_highest_saddle": [2.8, 1.8, 1.5, 1.3]}, "run_times": ["search over shapes, conformers and spins, with the learned potential OrbMol-v2, 4 runs (2 to 13 atoms): 12 to 21 s each on 4 vCPUs (AMD EPYC, Intel Xeon).", "ωB97X-D3(BJ) relaxations and vibrations, and single points in four functionals, in PySCF, 3 runs (2 to 10 atoms): 8 to 106 s each on 4 vCPUs (AMD EPYC).", "ωB97X-D3(BJ) relaxations and vibrations, and single points in four functionals, in PySCF (13 atoms): 466 s on 8 vCPUs (AMD EPYC).", "search for a reaction's path, with the learned potential OrbMol-v2, 2 runs (15 atoms): 314 to 375 s each on 16 vCPUs (AMD EPYC).", "ωB97X-D3(BJ) saddle search and vibrations, and single points in four functionals, in PySCF (15 atoms): 673 s on 8 vCPUs (AMD EPYC).", "ωB97X-D3(BJ) relaxation of a complex, its vibrations, and single points in four functionals, in PySCF (15 atoms): 645 s on 8 vCPUs (AMD EPYC).", "CCSD(T) in a triple-zeta basis, and MP2 in that and a quadruple-zeta one, in PySCF, 2 runs (13 to 15 atoms): 698 to 1,336 s each on 16 vCPUs (AMD EPYC, Intel Xeon).", "CCSD(T) in a triple-zeta basis, and MP2 in that and a quadruple-zeta one, in PySCF, 3 runs (2 to 10 atoms): 4 to 158 s each on 4 vCPUs (AMD EPYC)."]}